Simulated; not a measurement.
{"reaction": "Ti(CH3)Cl3 + (CH3)3CNH2 → Ti((CH3)3CNH)Cl3 + CH4", "what": "Protolysis in the gas: the (CH3)3CNH of (CH3)3CNH2 takes the place of CH3 on Ti, and that leaves with its H.", "about": "One reaction of two uncharged molecules in the gas. The first is a precursor for atomic layer or chemical vapour deposition, a fragment of one or the product of its earlier exchanges, and the other a co-reactant, etchant, by-product or radical that it may meet. Such reactions run where doses overlap, and are only analogues of those on a surface. The reaction was listed by rule, so the same pair may react faster in another way, and its molecules may never have been made. Each is taken as a monomer, though some, such as BH3 and many of Al's, dimerise. Formulas show which atoms are joined, and no multiple bonds.", "method": {"program": "PySCF 2.15.1, in Gaussian basis sets with density fitting. Elements beyond Kr have scalar-relativistic core potentials, and lighter ones no relativity.", "search": "The learned potential OrbMol-v2 searched each molecule's shapes, conformers and spins. It sought the path from random guesses with the bonds half made, and by drawing the free molecules together, and followed each saddle down on both sides. Isomers of one complex are taken to interconvert freely.", "structures": "The lowest few forms of each molecule and the lowest path's saddles were relaxed in ωB97X-D3(BJ), in def2-TZVP with def2-SVP on C and H. So were that path's intermediates, and the reactants' complex and the deepest one where the potential binds them by over 34 kJ/mol, in one whole spin. That functional also gave the harmonic vibrations (by finite differences), the dipoles, the Mayer bond orders and the Hirshfeld charges, whose free atoms are spherical, spin-restricted Hartree–Fock ones.", "energies": "Single points on those structures in def2-TZVPD, with no counterpoise correction. ωB97M-V is the main method, and each molecule has the spin that is lowest in it. Open shells are unrestricted, and so is a singlet saddle, pair's complex or molecule with a partly filled d shell, where ωB97X-D3(BJ) finds that lower. Those states were tested for stability only in that functional, from which the others start. The d⁰ molecules of Cr, Ru and Os were tested too, unless a doubt says otherwise, but are taken as open shells only where all four functionals prefer that by 8 kJ/mol or more, since exact exchange favours it. Other singlet molecules are restricted and untested. r²SCAN has no exact exchange, and usually puts barriers too low. Spin–orbit coupling is left out, but for the levels of free O, OH and halogen atoms, which are from separate first-order PBE0 runs in our DFT code.", "CCSD(T)": "On restricted Hartree–Fock orbitals with a frozen core, in def2-TZVPP, plus MP2's change on going to def2-QZVPP. It isn't extrapolated to a complete basis. Transition metals' outer s and p shells, and the d shells of Ga to Br and In to I, are correlated in these valence bases with no counterpoise correction, which overbinds their saddles and complexes (by up to 26 kJ/mol, or 39%, in a few tests in MP2).", "thermal_terms": "Ideal gases at 1 bar, of rigid rotors with unscaled harmonic vibrations, each in one conformer. The entropy of modes under about 100 cm⁻¹ is damped by Grimme's formula. All the methods share these terms.", "rates": "Transition-state theory from the free reactants over each saddle, with Eckart's tunnelling. That is in series with their meeting, as hard spheres 5 Å across, and with the products' parting, by detailed balance with such a meeting (or for a single product, with its falling apart at kT/h). They're forward rates, in the limit of high pressure, with any complex in a steady state. An error of 10 kJ/mol changes one eightfold at 300 °C. The shared entropies' error can be tenfold too, and isn't in the spread."}, "known_errors": ["Against measurements on small molecules, ωB97M-V missed three of our five marks. Its reaction enthalpies are off by 7 kJ/mol on average (8%) in 27 cases with no transition metal, which passed, and by 20 (24%) in 14 with one, which missed. Its 16 rates of abstraction are off threefold on average, which passed. Its 12 other rates are off twentyfold, and their changes between like cases by 106%, which missed. The worst are its only two of transition metals: Ti(NMe2)4 with NH3 is ten million times too slow, for no known reason, and Fe(CO)4 with H2, which changes spin, 20,000 times too fast. Its 20 activation energies are off by 7 kJ/mol (42%), which missed. In that order CCSD(T), which lacks that Ti case, is off by 6%, 16%, elevenfold, eightfold and 21%. Four more cases have no calculated rate. Nearly all the rates are of silanes and germanes, and none is of Mo, W, Ru, Rh or Ir, nor of an exchange between centres, a silylation, an addition to an oxo or a transfer of O.", "In 47 random cases with a rate, most of them small, a separate search from other random starts gave one over ten times higher in 1 (2%), by 300,000 times, and over ten times lower in 2.", "DFT refines only the potential's lowest saddle for a stage, unless that fails. "], "molecules": {"Ti(CH3)Cl3": {"spin": "singlet", "reacting_bonds": ["Ti–C 2.01 Å, order 1.20"], "dipole_D": 1.74, "symmetry_number": 3}, "(CH3)3CNH2": {"spin": "singlet", "reacting_bonds": ["H–N 1.02 Å, order 0.99"], "dipole_D": 1.29, "symmetry_number": 1}, "Ti((CH3)3CNH)Cl3": {"spin": "singlet", "reacting_bonds": ["Ti–N 1.82 Å, order 1.28"], "dipole_D": 4.3, "symmetry_number": 1}, "CH4": {"spin": "singlet", "reacting_bonds": ["H–C 1.10 Å, order 1.00"], "dipole_D": 0.0, "symmetry_number": 12}}, "reaction_enthalpy_at_298_K_kJ_mol": {"ωB97M-V": -116.3, "PW6B95-D3(BJ)": -124.4, "PBE0-D3(BJ)": -121.6, "r²SCAN-D4": -126.2, "CCSD(T)": -128.5, "range": "12.2 kJ/mol, 10% of their mean size", "signs": "agree"}, "of_which_zero_point_kJ_mol": -1.7, "reaction_entropy_at_298_K_J_mol_K": -30.6, "ωB97M-V_reaction_free_energy_at_1_bar_kJ_mol": {"100 °C": -104.1, "200 °C": -99.8, "300 °C": -95.3, "400 °C": -90.5}, "paths": [{"whole_spin": "singlet", "tries": 176, "path": "The lowest found. A lower one may exist.", "stages": [{"saddle_between": "the reactants' complex and the products' complex, by descents on the potential, whose saddle is like this one", "imaginary_mode_cm-1": "1603i", "enthalpy_over_the_free_reactants_at_298_K_kJ_mol": {"ωB97M-V": 70.8, "PW6B95-D3(BJ)": 61.0, "PBE0-D3(BJ)": 50.3, "r²SCAN-D4": 47.7, "range": "23.1 kJ/mol, 40% of their mean size", "signs": "agree"}, "of_which_zero_point_kJ_mol": -4.0, "entropy_at_298_K_J_mol_K": -185.3, "parting": ["Ti–C 2.36 Å, order 0.66", "H–N 1.29 Å, order 0.34"], "forming": ["Ti–N 1.99 Å, order 0.74", "H–C 1.42 Å, order 0.44"], "other_bonds_between_the_two": ["Ti–H 1.91 Å, order 0.23"], "charge_on_the_first_reactants_atoms_e": -0.17, "structure_Å": "Ti 0.00 0.00 0.00; C -0.33 -1.54 -1.75; H -0.90 -1.10 -2.58; H -1.02 -2.09 -1.10; H 0.37 -2.30 -2.16; Cl 0.44 1.82 1.21; Cl -2.11 0.52 -0.40; Cl 0.39 -1.60 1.43; C 2.90 2.21 -1.54; H 3.85 1.73 -1.25; H 2.46 2.68 -0.65; H 3.13 2.99 -2.28; C 1.93 1.18 -2.14; C 2.56 0.50 -3.36; H 1.87 -0.24 -3.80; H 2.81 1.24 -4.14; H 3.49 -0.03 -3.08; C 0.62 1.86 -2.53; H -0.11 1.14 -2.93; H 0.80 2.62 -3.31; H 0.16 2.38 -1.67; N 1.64 0.16 -1.11; H 2.46 -0.13 -0.59; H 0.84 -0.77 -1.53"}], "lowest_complexes_found": [{"what": "the reactants' complex", "enthalpy_over_the_free_reactants_at_298_K_kJ_mol": {"signs": "agree"}, "entropy_at_298_K_J_mol_K": -174.1, "parting": ["Ti–C 2.06 Å, order 1.15", "H–N 1.02 Å, order 0.96"], "forming": ["Ti–N 2.31 Å, order 0.40", "H–C 2.54 Å, order 0.00"], "charge_on_the_first_reactants_atoms_e": -0.24}]}], "rates": {"°C": [100, 200, 300, 400], "log10_rate_constant_cm3_per_molecule_and_s": {"ωB97M-V": [-25.2, -23.4, -22.1, -21.2], "PW6B95-D3(BJ)": [-23.8, -22.3, -21.3, -20.4], "PBE0-D3(BJ)": [-22.4, -21.2, -20.3, -19.6], "r²SCAN-D4": [-22.0, -20.9, -20.0, -19.4], "range": [3.2, 2.5, 2.1, 1.8]}, "ωB97M-V_log10_chance_per_collision": [-15.7, -14.0, -12.7, -11.8], "ωB97M-V_limited_at_300_°C_by": "a saddle", "ωB97M-V_tunnelling_factor_at_the_highest_saddle": [8.4, 3.2, 2.1, 1.7]}, "run_times": ["search over shapes, conformers and spins, with the learned potential OrbMol-v2, 4 runs (5 to 19 atoms): 9 to 80 s each on 4 vCPUs (AMD EPYC, Intel Xeon).", "ωB97X-D3(BJ) relaxations and vibrations, and single points in four functionals, in PySCF, 2 runs (8 to 19 atoms): 237 to 1,914 s each on 8 vCPUs (AMD EPYC).", "ωB97X-D3(BJ) relaxations and vibrations, and single points in four functionals, in PySCF, 2 runs (5 to 16 atoms): 15 to 340 s each on 4 vCPUs (AMD EPYC).", "search for a reaction's path, with the learned potential OrbMol-v2, 2 runs (24 atoms): 952 to 1,007 s each on 16 vCPUs (AMD EPYC).", "ωB97X-D3(BJ) saddle search and vibrations, and single points in four functionals, in PySCF (24 atoms): 1,958 s on 16 vCPUs (Intel Xeon).", "ωB97X-D3(BJ) relaxation of a complex, its vibrations, and single points in four functionals, in PySCF (24 atoms): 1,983 s on 16 vCPUs (AMD EPYC).", "CCSD(T) in a triple-zeta basis, and MP2 in that and a quadruple-zeta one, in PySCF (8 atoms): 796 s on 8 vCPUs (AMD EPYC).", "CCSD(T) in a triple-zeta basis, and MP2 in that and a quadruple-zeta one, in PySCF (16 atoms): 439 s on 16 vCPUs (AMD EPYC).", "CCSD(T) in a triple-zeta basis, and MP2 in that and a quadruple-zeta one, in PySCF (19 atoms): 7,212 s on 32 vCPUs (Intel Xeon).", "CCSD(T) in a triple-zeta basis, and MP2 in that and a quadruple-zeta one, in PySCF (5 atoms): 7 s on 4 vCPUs (AMD EPYC)."]}